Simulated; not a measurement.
{"reaction": "Cu(acac) + SiH4 → CuH(SiH3)(acac)", "what": "Oxidative addition in the gas: the metal inserts into the Si–H bond of SiH4.", "abbreviations": {"acac": "acetylacetonate, C5H7O2"}, "about": "One reaction of two uncharged molecules in the gas. The first is a precursor for atomic layer or chemical vapour deposition, a fragment of one or the product of its earlier exchanges, and the other a co-reactant, etchant, by-product or radical that it may meet. Such reactions run where doses overlap, and are only analogues of those on a surface. The reaction was listed by rule, so the same pair may react faster in another way, and its molecules may never have been made. Each is taken as a monomer, though some, such as BH3 and many of Al's, dimerise. Formulas show which atoms are joined, and no multiple bonds.", "method": {"program": "PySCF 2.15.1, in Gaussian basis sets with density fitting. Elements beyond Kr have scalar-relativistic core potentials, and lighter ones no relativity.", "search": "The learned potential OrbMol-v2 searched each molecule's shapes, conformers and spins. It sought the path from random guesses with the bonds half made, and by drawing the free molecules together, and followed each saddle down on both sides. Isomers of one complex are taken to interconvert freely.", "structures": "The lowest few forms of each molecule and the lowest path's saddles were relaxed in ωB97X-D3(BJ), in def2-TZVP with def2-SVP on C and H. So were that path's intermediates, and the reactants' complex and the deepest one where the potential binds them by over 34 kJ/mol, in one whole spin. That functional also gave the harmonic vibrations (by finite differences), the dipoles, the Mayer bond orders and the Hirshfeld charges, whose free atoms are spherical, spin-restricted Hartree–Fock ones.", "energies": "Single points on those structures in def2-TZVPD, with no counterpoise correction. ωB97M-V is the main method, and each molecule has the spin that is lowest in it. Open shells are unrestricted, and so is a singlet saddle, pair's complex or molecule with a partly filled d shell, where ωB97X-D3(BJ) finds that lower. Those states were tested for stability only in that functional, from which the others start. The d⁰ molecules of Cr, Ru and Os were tested too, unless a doubt says otherwise, but are taken as open shells only where all four functionals prefer that by 8 kJ/mol or more, since exact exchange favours it. Other singlet molecules are restricted and untested. r²SCAN has no exact exchange, and usually puts barriers too low. Spin–orbit coupling is left out, but for the levels of free O, OH and halogen atoms, which are from separate first-order PBE0 runs in our DFT code.", "thermal_terms": "Ideal gases at 1 bar, of rigid rotors with unscaled harmonic vibrations, each in one conformer. The entropy of modes under about 100 cm⁻¹ is damped by Grimme's formula. All the methods share these terms."}, "known_errors": ["Against measurements on small molecules, ωB97M-V missed three of our five marks. Its reaction enthalpies are off by 7 kJ/mol on average (8%) in 27 cases with no transition metal, which passed, and by 20 (24%) in 14 with one, which missed. Its 16 rates of abstraction are off threefold on average, which passed. Its 12 other rates are off twentyfold, and their changes between like cases by 106%, which missed. The worst are its only two of transition metals: Ti(NMe2)4 with NH3 is ten million times too slow, for no known reason, and Fe(CO)4 with H2, which changes spin, 20,000 times too fast. Its 20 activation energies are off by 7 kJ/mol (42%), which missed. In that order CCSD(T), which lacks that Ti case, is off by 6%, 16%, elevenfold, eightfold and 21%. Four more cases have no calculated rate. Nearly all the rates are of silanes and germanes, and none is of Mo, W, Ru, Rh or Ir, nor of an exchange between centres, a silylation, an addition to an oxo or a transfer of O.", "In 47 random cases with a rate, most of them small, a separate search from other random starts gave one over ten times higher in 1 (2%), by 300,000 times, and over ten times lower in 2.", "DFT refines only the potential's lowest saddle for a stage, unless that fails. "], "caution": "Some of these results are doubtful; see the notes after them.", "molecules": {"Cu(acac)": {"spin": "singlet", "charges_e": ["Cu +0.41"], "dipole_D": 0.51, "symmetry_number": 2}, "SiH4": {"spin": "singlet", "reacting_bonds": ["Si–H 1.48 Å, order 0.96"], "charges_e": ["Si +0.29"], "dipole_D": 0.0, "symmetry_number": 12}, "CuH(SiH3)(acac)": {"spin": "triplet", "reacting_bonds": ["Cu–Si 2.71 Å, order 0.30", "Cu–H 1.51 Å, order 0.90"], "charges_e": ["Cu +0.48"], "dipole_D": 3.54, "symmetry_number": 1}}, "the_parted_bond_in_the_product": "Si–H 3.34 Å, order 0.00", "reaction_enthalpy_at_298_K_kJ_mol": {"ωB97M-V": 205.5, "PW6B95-D3(BJ)": 189.9, "PBE0-D3(BJ)": 171.5, "r²SCAN-D4": 130.5, "range": "75.0 kJ/mol, 43% of their mean size", "signs": "agree"}, "of_which_zero_point_kJ_mol": -4.0, "reaction_entropy_at_298_K_J_mol_K": -99.5, "ωB97M-V_reaction_free_energy_at_1_bar_kJ_mol": {"100 °C": 243.4, "200 °C": 254.1, "300 °C": 264.6, "400 °C": 274.9}, "paths": [{"whole_spin": "singlet", "tries": 264, "path": "None was found, which doesn't show that the reaction is slow."}, {"whole_spin": "triplet", "tries": 240, "path": "The lowest found, which DFT didn't confirm whole, so it has no rate. A lower one may exist.", "stages": [{"no_saddle_in_DFT": "The potential has one between the reactants' complex and an intermediate with both the old and the new bonds. DFT converged no saddle from it.", "electronic_energy_of_the_potentials_saddle_over_the_free_reactants_kJ_mol": {"ωB97M-V": 281.0, "PW6B95-D3(BJ)": 209.2, "PBE0-D3(BJ)": 195.1, "r²SCAN-D4": 165.2, "range": "115.8 kJ/mol, 54% of their mean size", "signs": "agree"}}, {"no_saddle_in_DFT": "The potential has one between an intermediate with both the old and the new bonds and the product. DFT converged one from it, but its descents didn't reach those minima.", "electronic_energy_of_the_potentials_saddle_over_the_free_reactants_kJ_mol": {"ωB97M-V": 275.0, "PW6B95-D3(BJ)": 260.7, "PBE0-D3(BJ)": 239.3, "r²SCAN-D4": 192.0, "range": "83.0 kJ/mol, 34% of their mean size", "signs": "agree"}}]}], "doubts": ["Some of these results are doubtful; see the notes after them."], "notes_on_the_results": {"caution": ["No singlet minimum was found for CuH(SiH3)(acac). In ωB97X-D3(BJ) every such start rearranged, the best to a form at least 288 kJ/mol lower, in which a new H–Si bond has formed. So the values below are for a high-lying triplet, and not for what the pair would really form."], "doubts": ["In ωB97X-D3(BJ) CuH(SiH3)(acac) has a singlet form at least 288 kJ/mol lower, in which a new H–Si bond has formed, so it may not last."]}, "run_times": ["search over shapes, conformers and spins, with the learned potential OrbMol-v2, 3 runs (5 to 20 atoms): 13 to 84 s each on 4 vCPUs (AMD EPYC, Intel Xeon).", "ωB97X-D3(BJ) relaxations and vibrations, and single points in four functionals, in PySCF, 2 runs (15 to 20 atoms): 733 to 4,463 s each on 8 vCPUs (AMD EPYC).", "ωB97X-D3(BJ) relaxations and vibrations, and single points in four functionals, in PySCF (5 atoms): 24 s on 4 vCPUs (AMD EPYC).", "search for a reaction's path, with the learned potential OrbMol-v2, 4 runs (20 atoms): 743 to 1,945 s each on 16 vCPUs (AMD EPYC).", "ωB97X-D3(BJ) saddle search and vibrations, and single points in four functionals, in PySCF, 2 runs (20 atoms): 13,177 to 19,963 s each on 8 vCPUs (AMD EPYC, Intel Xeon)."]}